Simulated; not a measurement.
{"property": "structure and energy of a dislocation's core", "host": "BAs", "host_structure": "zinc-blende", "dislocation": "perfect 60° dislocation", "burgers_vector": "1/2⟨110⟩, 3.38 Å long", "line": "⟨110⟩", "glide_plane": "{111}", "form": "another bonding, which relaxed from the start 'shuffle set, reconstructed', split or spread over 6 Å", "series": "The perfect 60° dislocation by host and by form, and the dislocations of BAs.", "cell": "A periodic cell of 288 atoms, 6.8 Å long along the line, has two straight dislocations of opposite sign. Each lies 16 Å from the nearest other, and the cell was strained to cancel its mean stress, except along the line. They were begun undissociated, and the cell is too small for widely split partials. The two cores are chemically unlike, and can carry opposite charges, which shifts each one's electrostatic potential.", "method": "Plane-wave PAW DFT, at 0 K, with no vibrations or spin–orbit coupling. Every run has a cutoff of 330 eV (the middle of its fade, and below the program's default for many elements), with the DFT code's larger frozen core for As, and Gaussian smearing of 0.01 eV. r²SCAN relaxed the structures, at its own lattice. The values in HSE06 and a dielectric-dependent r²SCAN hybrid (10.7% exact exchange, which is 1/ε∞ in r²SCAN) are single points on those. Each supercell's energy follows the DFT code's search for lower electronic states, magnetic ones included. Forces are under 0.005 eV/Å on a 1×1×2 k-mesh that is shifted by a quarter step. The final energies and bands are on Γ-centred meshes, of 1×1×6 in r²SCAN, and 1×1×4 in HSE06 and the dielectric-dependent r²SCAN hybrid.", "search": "Classical potentials, fitted to other crystals of this sort or to this one, relaxed 9527 starts from elasticity, some after heating. DFT relaxed 4 of their low or well-known forms. The learned potential PET-MAD then relaxed 320 random leaps from the lowest, and DFT relaxed 2 of its other forms. Only neutral, stoichiometric cells of this period were tried.", "definition": "Energies are for each Å of one dislocation, as the mean of the two. The excess is over the same atoms in the perfect crystal, and depends on this cell. The core's energy is that less the array's anisotropic elastic energy, such that a lone dipole of width d along x has 2 E_core + 2 K ln(d/b). So it depends on the choice of b as the core's radius. The excess volume is the cell's over the crystal's for the same atoms, at the crystal's length along the line. Forms are compared by the core's energy, with r²SCAN's elastic energies in every method.", "known_errors": "This kind of calculation missed its check against measurements. Only 4 of 11 HSE06 level depths were within a factor of 1.5 (median error 61%), and those of partials in CdTe, ZnSe and GaN, which charge each other in these cells, were 680–850% too deep. r²SCAN matched 9 of 11 imaged forms, no better than guessing, missing AlN's edge and GaN's mixed core. Two spacings in CdTe were 1% and 11% too wide. Energies and bond lengths are unchecked. For the lowest forms of 12 partials and Lomer dislocations, a cell with 1.8 times the atoms changed the core's energy by 0.005 eV/Å (2%) on average, and the array's HSE06 gap by 0.05 eV (5%). Split and metallic cores can change several times as much. In 19 random cases, twice as many leaps from another seed found a lower form twice, by up to 0.015 eV/Å (4%), and once missed the first search's, by 0.07 eV/Å (12%). In 58 tests of r²SCAN, PBEsol and RPBE on small cells, these settings gave forces within 0.5% of those at 600 eV with the default cores.", "doubts": ["Some of these results are doubtful; see the notes after them."], "excess_energy_eV_per_ang": {"r²SCAN": 1.912, "HSE06": 1.97, "dielectric-dependent r²SCAN hybrid": 1.986}, "agreement": "They span 0.074 eV/Å, or 4% of their mean size.", "in_r²SCAN": {"core_energy_eV_per_ang": 0.696, "elastic_energy_eV_per_ang": 1.216, "prefactor_K_eV_per_ang": 0.859, "excess_volume_ang3_per_ang": 2.7, "crystal": {"lattice_ang": {"a": 4.785}, "stiffness_GPa": {"C11": 289, "C12": 66, "C44": 157}}}, "forms": {"energy_over_r²SCAN's_lowest_form_eV_per_ang": {"glide set, with a 5/7 ring and a single period (rings as seen along the line)": {"r²SCAN": 0.0, "HSE06": 0.0, "dielectric-dependent r²SCAN hybrid": 0.0}, "another bonding, which relaxed from the start 'shuffle set, reconstructed', split or spread over 6 Å": {"r²SCAN": 0.151, "HSE06": 0.161, "dielectric-dependent r²SCAN hybrid": 0.166}, "another bonding, which relaxed from the start 'shuffle set, with a fivefold column'": {"r²SCAN": 0.277, "HSE06": 0.332, "dielectric-dependent r²SCAN hybrid": 0.305}}, "agreement": "No method puts another form more than 0.005 eV/Å below r²SCAN's lowest.", "caution": "Some of these results are doubtful; see the notes after them.", "starts_that_gave_no_form_of_their_own": {"glide set, with a 5/7 ring and its core atoms paired along the line": "It became like the form: glide set, with a 5/7 ring and a single period (rings as seen along the line)."}, "notes_on_the_results": {"caution": ["The forms' two cores ended from 16 to 19 Å apart along x. The elastic term makes up for that only roughly: one 60° core of Si differed by 0.06 eV/Å (18%) between 17 and 21 Å."]}}, "Kohn_Sham_levels": {"about": "In eV above the perfect crystal's valence edge, as the potential at the atoms farthest from the cores places it, and at the mesh's k-points. They include the shifts from the array's strain. Where has_gap is false, bands overlap or are partly filled. bands has up to four filled and four empty ones that reach into the gap (in a magnetic cell each is one spin's), each as its lowest and highest level, its filling, and at its end nearest mid-gap its shares within 2.3 bonds of the first core and the second core (where an even spread gives 0.11).", "r²SCAN": {"crystal's_gap": 1.4, "highest_filled_level": 0.14, "lowest_empty_level": 0.18, "has_gap": false}, "HSE06": {"crystal's_gap": 1.84, "highest_filled_level": 0.37, "lowest_empty_level": 0.46, "has_gap": true, "sum_of_the_moments'_sizes_muB": 0.74, "bands": [[-0.44, 0.13, 1.0, 0.2, 0.07], [-0.41, 0.13, 1.0, 0.2, 0.07], [-0.13, 0.37, 1.0, 0.02, 0.66], [-0.12, 0.37, 1.0, 0.02, 0.66], [0.46, 0.81, 0.0, 0.7, 0.01], [0.46, 0.81, 0.0, 0.7, 0.01], [1.36, 1.52, 0.0, 0.07, 0.06], [1.36, 1.52, 0.0, 0.07, 0.06]]}, "dielectric-dependent r²SCAN hybrid": {"crystal's_gap": 1.9, "highest_filled_level": 0.3, "lowest_empty_level": 0.53, "has_gap": true, "sum_of_the_moments'_sizes_muB": 0.74}}, "structure_in_r²SCAN": {"about": "z is along the line, and y normal to {111}. The atoms nearest to a core are given as element, x, y and z in Å from its middle, and Löwdin charge in e (less the cell's mean). Atoms count as bonded within 1.2 times the crystal's bond, and like ones that share no unlike neighbour within 1.22 times their covalent radii's sum and 1.4 bonds (1.5 if both lack a neighbour).", "cell_ang": [[16.04, -16.65, -0.84], [19.3, 16.65, 0.34], [0.0, 0.0, 6.77]], "first core": {"period_ang": 3.38, "in_6.77_ang_of_line": {"rings_of_3_4_5_or_7_atoms": {"5": 8, "7": 4}, "atoms_without_their_four_usual_neighbours": {"As bonded to 1 As and 3 B": 4, "As bonded to 3 B": 2, "B bonded to 3 As and 1 B": 4}}, "shortest_and_longest_bonds_ang": {"B–As": [1.99, 2.28], "As–As": [2.34, 2.34], "B–B": [1.8, 1.8]}, "least_and_greatest_bond_angle_deg": [86, 150], "least_and_greatest_Voronoi_volume_percent_over_the_crystal's": [-9.4, 17.3], "electron's_potential_energy_around_it_over_the_far_atoms'_eV": 0.14, "atoms": ["B -0.19 0.28 4.03 -0.45", "B -0.19 0.28 0.64 -0.45", "As 0.09 -0.91 5.71 0.53", "As 0.09 -0.91 2.33 0.53", "B 1.36 1.16 4.26 -0.51", "B 1.36 1.16 0.88 -0.51", "As -2.41 0.29 3.78 0.52", "As -2.41 0.29 0.39 0.51", "As 2.42 0.56 2.57 0.60", "As 2.43 0.56 5.96 0.60", "B 2.04 -1.45 5.85 -0.61", "B 2.04 -1.45 2.47 -0.61", "As -1.57 -2.56 5.58 0.47", "As -1.57 -2.56 2.19 0.47", "B -2.52 -1.83 3.85 -0.57", "B -2.52 -1.84 0.47 -0.57", "As -1.11 3.15 6.44 0.41", "As -1.11 3.15 3.05 0.41", "As 1.64 3.17 4.50 0.63", "As 1.64 3.17 1.12 0.63", "As 2.73 -2.36 4.16 0.57", "As 2.73 -2.36 0.77 0.57", "B -3.50 0.97 1.98 -0.54", "B -3.50 0.97 5.36 -0.54", "B 0.75 3.86 6.24 -0.62", "B 0.75 3.86 2.86 -0.62"]}, "second core": {"period_ang": 6.77, "in_6.77_ang_of_line": {"rings_of_3_4_5_or_7_atoms": {"5": 6, "7": 7}, "atoms_without_their_four_usual_neighbours": {"As bonded to 1 As and 2 B": 1, "As bonded to 1 As and 3 B": 3, "B bonded to 1 As and 2 B": 1, "B bonded to 2 As and 2 B": 1, "B bonded to 3 As and 1 B": 2}}, "shortest_and_longest_bonds_ang": {"B–As": [1.99, 2.41], "As–As": [2.48, 2.51], "B–B": [1.66, 1.78]}, "least_and_greatest_bond_angle_deg": [85, 165], "least_and_greatest_Voronoi_volume_percent_over_the_crystal's": [-9.4, 27.8], "electron's_potential_energy_around_it_over_the_far_atoms'_eV": 0.04, "atoms": ["B -0.26 0.34 3.62 -0.37", "B -0.25 0.54 1.85 -0.18", "B 1.01 1.20 4.42 -0.48", "B 1.11 1.27 1.24 -0.51", "As 0.46 -1.95 3.43 0.37", "As 2.04 0.67 6.26 0.57", "As 0.51 -2.11 0.21 0.24", "As -2.13 0.47 0.94 0.55", "As -2.21 0.44 4.19 0.60", "As 2.30 0.73 2.90 0.63", "B 2.33 -1.37 6.43 -0.57", "B 2.40 -1.34 3.03 -0.58", "As -1.71 -2.27 5.82 0.51", "As -1.78 -2.33 2.44 0.54", "B -2.59 -1.52 0.77 -0.60", "B -2.63 -1.55 4.14 -0.60", "B -2.89 1.29 5.96 -0.54", "B -3.08 1.30 2.56 -0.57", "As 0.68 3.33 4.44 0.53", "As 0.70 3.37 1.09 0.55"]}}, "notes_on_the_results": {"doubts": ["In r²SCAN this cell has little or no gap, so its energy and structure may depend on the few k-points along the line, and a hybrid's gap or moments there can be false.", "A core is split or spread over 6 Å, so its parts lie nearer to the other dislocation than its middle does, and its energy depends on this cell more than a compact one's."]}, "run_times": ["r²SCAN relaxations of a clean dipole's atoms and cell, in the DFT code, 4 runs (288 atoms): 667 to 2,844 s each on 8 vCPUs (AMD EPYC).", "r²SCAN band edges of a clean dipole, in the DFT code, 2 runs (288 atoms): 31 to 39 s each on 16 vCPUs (AMD EPYC).", "r²SCAN band edges of a clean dipole, in the DFT code (288 atoms): 15 s on one H100.", "r²SCAN single point of a clean dipole, with a search for lower electronic states, in the DFT code (288 atoms): 270 s on 16 vCPUs (AMD EPYC).", "HSE06 single point of a clean dipole, with a search for lower electronic states, in the DFT code (288 atoms): 55 s on one H200.", "dielectric-dependent r²SCAN hybrid single point of a clean dipole, with a search for lower electronic states, in the DFT code (288 atoms): 86 s on one H200.", "a search for other forms of the cores, with the learned potential PET-MAD, 2 runs (288 atoms): 714 to 767 s each on 16 vCPUs (AMD EPYC).", "r²SCAN single point of the perfect supercell, with a search for lower electronic states, in the DFT code (288 atoms): 108 s on 16 vCPUs (AMD EPYC).", "HSE06 single point of the perfect supercell, with a search for lower electronic states, in the DFT code (288 atoms): 19 s on one H100.", "dielectric-dependent r²SCAN hybrid single point of the perfect supercell, with a search for lower electronic states, in the DFT code (288 atoms): 28 s on one H200."]}